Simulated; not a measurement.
{"formula": "Ba9SrTi10O30", "space_group": "P4", "property": "relaxed structure and ground state", "method": {"name": "r²SCAN+D3", "program": "dft", "in_general": "The crystal is relaxed with density functional theory in a plane-wave PAW code, using r²SCAN+D3, with spin. That is r²SCAN, a meta-GGA functional, with the D3(BJ) correction for dispersion forces. DFT starts from a learned potential's guess (PET-MAD or PET-OMat) where that lies near the starting structure, and from the starting structure too where the guess goes far. A few collinear magnetic orders are tried wherever a moment survives, and the relaxation keeps the starting symmetry unless such an order lowers it. All this is at 0 K, for perfectly ordered crystals, without zero-point energy, spin–orbit coupling or a Hubbard U. D3 adds an attraction between pairs of atoms, whose strength goes by their elements and their numbers of neighbours. It is used with Becke–Johnson damping and without its three-body term. D4 has one, but its pair terms differ too, since they depend on charges and have other fitted numbers. In the binding between layers, chains or molecules, that difference outweighed the triples in about half of 38 crystals that we compared. For some elements the pairs' strength can change abruptly with the number of neighbours, which put steps of up to 75 meV per atom in the energies of their measured crystals as we scaled the cells. Such steps turned up with Cr, Mn, Fe, Co, Ni, Ge, Mo, Tc, Ru, Pd, In, Sn, W, Re, Tl and Pb, though seldom with some of them.", "caveats": ["The real crystal has Ba and Sr at random. This is an ordered model of it, in a supercell of ten formula units."]}, "structure": {"cell": {"a": 8.852, "c": 8.105}, "sites": [["Ba", "1a", 0, 0, 0], ["Ba", "4d", 0.1995, 0.4007, -0.0005], ["Ba", "4d", 0.1997, 0.4005, 0.4999], ["Sr", "1a", 0, 0, 0.4937], ["Ti", "1b", 0.5, 0.5, 0.2418], ["Ti", "1b", 0.5, 0.5, 0.7413], ["Ti", "4d", 0.0997, 0.7013, 0.243], ["Ti", "4d", 0.0993, 0.7021, 0.74], ["O", "1b", 0.5, 0.5, 0.0148], ["O", "1b", 0.5, 0.5, 0.5147], ["O", "2c", 0, 0.5, 0.2599], ["O", "2c", 0, 0.5, 0.7566], ["O", "4d", 0.0986, 0.1975, 0.2624], ["O", "4d", 0.099, 0.1986, 0.7572], ["O", "4d", 0.0995, 0.7013, 0.0159], ["O", "4d", 0.0988, 0.7049, 0.5139], ["O", "4d", 0.3003, 0.6011, 0.259], ["O", "4d", 0.3, 0.6011, 0.758]], "relaxed_in": "r²SCAN+D3", "starting_structure": "a guess, made by putting Sr on some of the Ba sites of a supercell of BaTiO3", "before_relaxation": {"space_group": "P4", "cell": {"a": 8.901, "c": 8.027}, "sites": [["Ba", "1a", 0, 0, 0], ["Ba", "4d", 0.2, 0.4, 0], ["Ba", "4d", 0.2, 0.4, 0.5], ["Sr", "1a", 0, 0, 0.5], ["Ti", "1b", 0.5, 0.5, 0.239], ["Ti", "1b", 0.5, 0.5, 0.739], ["Ti", "4d", 0.1, 0.7, 0.239], ["Ti", "4d", 0.1, 0.7, 0.739], ["O", "1b", 0.5, 0.5, 0.0105], ["O", "1b", 0.5, 0.5, 0.5105], ["O", "2c", 0, 0.5, 0.256], ["O", "2c", 0, 0.5, 0.756], ["O", "4d", 0.1, 0.2, 0.256], ["O", "4d", 0.1, 0.2, 0.756], ["O", "4d", 0.1, 0.7, 0.0105], ["O", "4d", 0.1, 0.7, 0.5105], ["O", "4d", 0.3, 0.6, 0.256], ["O", "4d", 0.3, 0.6, 0.756]]}}, "values": {"volume_Å3_per_atom": 12.7, "density_g_per_cm3": 5.97, "formation_energy_eV_per_atom": -3.458, "band_gap_eV": 2.25, "magnetic_order": "none"}, "notes_on_the_results": {"notes": ["Relaxed Ba₉SrTi₁₀O₃₀: space group P4, 50 atoms in the primitive cell, 12.70 Å³ per atom, 5.97 g/cm³", "Neighbours: Ba1, Ba2 and Ba3 have 12 O at 2.77 to 2.93 Å [BaO₁₂ cuboctahedron]. Sr has 12 O (4 at 2.71, 4 at 2.76 and 4 at 2.90 Å) [SrO₁₂ cuboctahedron]. Ti1, Ti2, Ti3 and Ti4 have 6 O at 1.83 to 2.24 Å [TiO₆ octahedron, uneven bonds, angles 85 to 95°]. O1, O2 and O7 have 2 Ti (1 at 1.84 and 1 at 2.21 to 2.24 Å) (180° apart) and 4 Ba at 2.79 to 2.81 Å. O3, O4, O9 and O10 have 2 Ti at 1.99 to 2.00 Å (172° apart) and 4 Ba at 2.77 to 2.89 Å. O5 and O6 have 2 Ti at 1.97 to 1.98 Å (171 to 172° apart), 1 Sr at 2.71 to 2.90 Å and 3 Ba at 2.78 to 2.93 Å. O8 has 2 Ti at 1.83 and 2.20 Å (178° apart), 1 Sr at 2.76 Å and 3 Ba (2 at 2.80 and 1 at 2.84 Å). The shortest Ba–Ti distance is 3.41 Å, Sr–Ti 3.42 Å, Ti–Ti 3.93 Å, Ba–Ba 3.94 Å and Ba–Sr 3.96 Å.", "Formation energy: −3.458 eV per atom, from bcc Ba (space group Im-3m), fcc Sr (space group Fm-3m, ferromagnetic in r²SCAN+D3, unlike the real metal; the moments lower it by about 8 meV per atom), ω-Ti (space group P6/mmm; r²SCAN+D3 puts this form 22 meV per atom lower than hcp Ti) and O₂ molecules.", "Magnetism: no moments survive from a start with parallel spins.", "Band gap (r²SCAN+D3): 2.25 eV. Whether it is direct is left open, since the calculated cell is nearly 10 copies of a smaller one, whose bands it folds together."]}, "run_times": {"this_calculation": ["The learned potential PET-MAD, first guess at the structure, which DFT may not use (50 atoms): 13 s on 4 vCPUs (AMD EPYC).", "r²SCAN+D3 single point, 2 runs (50 atoms): 27 s (54 k-points) and 50 s (3×3×3 k-mesh, spin-polarised) on 16 vCPUs (AMD EPYC).", "r²SCAN+D3 relaxation (50 atoms, 3×3×3 k-mesh, 8 steps): 94 s on 16 vCPUs (AMD EPYC).", "r²SCAN+D3 single point with band energies, 5 runs (50 atoms, 3×3×3 k-mesh): from 30 s (bands at 11 k-points) to 66 s (bands at 31 k-points) on 16 vCPUs, summing to 3.8 min.", "s-dftd3, D3 dispersion energies at several volumes (50 atoms): 1 s on 4 vCPUs (AMD EPYC).", "Together these used 1.8 vCPU-hours."]}}